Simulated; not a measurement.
{"formula": "Ra2SrN2", "space_group": "P-3m1", "property": "Bader charges", "method": {"name": "r²SCAN+rVV10, with Bader's analysis of the density", "program": "our DFT code", "known_error": "In our tests on over 100 crystals, our DFT code's and VASP's mean charges of an element differed by 0.01 e in the median, and by about 0.3 e at most, in perchlorates, where our DFT code's match a calculation with all the electrons."}, "notes": ["A Bader charge is not an oxidation state: in a salt it's usually smaller, and in an alloy it also counts how the atoms share the space.", "Our own script averages the atoms' charges, and gives any maximum of the density on a bond between two like atoms of a non-metal or metalloid to those atoms.", "Electrons between the atoms, as in an electride, count as an atom's unless the density has a maximum there.", "The values leave out spin–orbit coupling.", "The remaining notes are on the crystal's structure and ground state.", "Nearly all the compounds of Ra from which the hull is built are copies of like elements' compounds, so a missing competing phase is likelier than usual."], "caution": "The crystal's structure or ground state is in some doubt; see the notes after the results.", "structure": {"cell": {"a": 3.909, "c": 10.143}, "sites": [["Ra", "2d", "1/3", "2/3", 0.299], ["Sr", "1a", 0, 0, 0], ["N", "2d", "1/3", "2/3", 0.8354]], "relaxed_in": "r²SCAN+rVV10", "starting_structure": "a guess, made by putting other elements into another crystal's structure, with its cell estimated from like compounds, by learned potentials and a fit to DFT's volumes"}, "values": {"mean_charges_e": {"Ra": 1.06, "Sr": 1.47, "N": -1.8}, "mean_basin_volumes_Å3": {"Ra": 37.9, "Sr": 18.6, "N": 19.9}}, "ground_state": {"method": "r²SCAN+rVV10", "program": "our DFT code", "energy_above_hull_meV_per_atom": 17, "magnetic_order": "none"}, "notes_on_the_results": {"notes": ["The remaining notes are on the crystal's structure and ground state.", "The ground state's bands, in r²SCAN+rVV10, touch or overlap only slightly, and that functional can close a real gap.", "Spin–orbit coupling takes the ground state's density of states at the Fermi level from 0.06 to 0.00 per eV per atom."]}, "run_times": {"this_property": ["Our DFT code, r²SCAN+rVV10 single point with Bader charges (5 atoms, 845 k-points): 34 s on 4 vCPUs (Intel Xeon)."]}}